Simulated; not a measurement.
{"property": "nucleation of a metal on a surface: a small cluster, flat against heaped", "metal": "Ir", "atoms": 2, "substrate": "α-cristobalite SiO₂(101) with 4.9 Cl per nm²", "series": ["Ir clusters on α-cristobalite SiO₂(101) with 4.9 Cl per nm², by the number of atoms", "Clusters of 2 atoms on α-cristobalite SiO₂(101) with 4.9 Cl per nm², by the metal", "Clusters of 2 Ir atoms, by the substrate"], "slab": "The slab was cut from the bulk crystal, with two sheets of tetrahedra. Its lowest layers are held at the bulk's places, and their cut bonds are capped with H. Its top was annealed with the learned potential PET-MAD-S 1.6, and r²SCAN+rVV10 then chose among several forms. Its cell has 104 atoms.", "method": "Plane-wave PAW DFT, with a dipole correction, a 2×2 k-mesh and 0.03 eV of Gaussian smearing, from which the energies are extrapolated to none. r²SCAN+rVV10 (cutoff 570 eV) chose the structures. PBEsol (510 eV) and rev-vdW-DF2 (510 eV) relaxed those again wherever they give a value, with no wider search. All are on r²SCAN+rVV10's lattice. HSE06+D3(BJ) (510 eV) gives single points on r²SCAN+rVV10's structures. In the DFT code each final energy had a search for lower electronic states with collinear spins, which doesn't try every magnetic order. There is no spin–orbit, zero-point or thermal term, and no vibrations were calculated. The free atom is in each method's lowest state, which needn't be the real atom's.", "search": "The learned potentials PET-MAD-S v1.6.0 and PET-OMat-S v1.0.0 (with D3) and a third one relaxed 350 random, grown and altered starts, and any that split or came within 4.3 Å of its periodic image was dropped. r²SCAN+rVV10 at 450 eV on a 1×1 k-mesh shifted off Γ began to relax 19 of their low structures, and went on with 9, of which 4 had the full settings. A potential also chose some of the relaxations' steps, but every structure here ends on DFT's own forces (at most 0.06 eV/Å, or 0.08 in the other relaxed methods).", "definitions": "A cluster is heaped if an atom sits on top of others, or stands over 1.2 Å above one and clearly further from the slab, so an upright one counts. Any other is called flat, and can be tilted, puckered or even three-dimensional. Either may be a saddle. One under which a bond of the slab has parted counts apart, as reacted. Reactions, alloying and defects weren't searched for. But for their difference, the energies are of the lower of flat and heaped, and a positive binding is a gain.", "known_errors": "This method missed our own marks against measurements. In r²SCAN+rVV10, dimers' binding on metals had a median error of 47% (0.09 eV; always guessing the measured median gives 34%), too strong in 6 of 14, with the right sign in 10 of 11 changes over 0.1 eV. Lone atoms' binding, nearly all on metals, had a median error of 26% (0.53 eV; always guessing the measured median gives 15%), too strong in 21 of 26, with the right sign in 48 of 62 changes over 0.1 eV. Whether the flat cluster of six is the lower gave the observed wetting in 50 of 59 pairs, and wrongly said 'wets' in 9 and 'does not wet' in 0, while guessing that metals alone are wetted gets 50. No nitride, silica or passivated face was among these. A search of twice the effort from another seed, on 25 random pairs of this sort, ended over 0.1 eV lower for 8 of 129 structures and as much higher for 1 (by at most 1.2 eV, or 11% of that one's binding against free atoms). It found 6 forms that the first hadn't, and missed 3. With a denser mesh (and a metal one layer thicker) or a wider sheet, the binding per atom of 12 clusters of four against free atoms moved by at most 0.09 eV (2%). Heaped less flat moved by at most 0.11 eV (10% of its mean size), but for one case whose new search missed the lowest heap, by 2.0 eV.", "doubts": ["Some of these results are doubtful; see the notes after them."], "energies_eV": {"heaped less flat, for the whole cluster (positive if flat is lower)": {"r²SCAN+rVV10": 0.55, "HSE06+D3(BJ)": 0.52}, "binding per atom, against lone adatoms": {"r²SCAN+rVV10": 1.13, "HSE06+D3(BJ)": 0.84}, "binding of the last atom, against a lone adatom": {"r²SCAN+rVV10": 2.26, "HSE06+D3(BJ)": 1.69}, "energy per atom over the bulk metal": {"r²SCAN+rVV10": 4.85}, "binding per atom, against free atoms": {"r²SCAN+rVV10": 2.73, "HSE06+D3(BJ)": 2.39}}, "agreement_on_the_sign": {"heaped less flat, for the whole cluster (positive if flat is lower)": "all 2 methods agree", "binding per atom, against lone adatoms": "all 2 methods agree"}, "changes_of_form": ["In PBEsol the flat cluster reacted with the surface.", "In rev-vdW-DF2 the flat cluster reacted with the surface."], "reacted_over_the_lowest_intact_in_r²SCAN+rVV10_eV": -2.67, "structures_in_r²SCAN+rVV10": {"surface_cell_ang": [[12.86, 0.0], [-2.05, 12.69]], "flat": {"shape": "a line", "raised_atoms": 0, "distances_between_neighbours_ang": [2.31], "each_atom's_nearest_in_the_slab_ang": ["Cl 2.32, Cl 2.34", "O 2.15, Si 2.28"], "heights_over_the_clean_slab's_highest_atom_but_H_ang": [-0.28, -0.64], "largest_move_of_a_slab_atom_but_H_ang": 0.73, "bader_charge_e": -0.18, "atoms'_Hirshfeld_moments_muB": [0.7, 1.2], "moment_of_the_cell_muB": 2.0, "highest_filled_and_lowest_empty_level_on_the_mesh_from_the_vacuum_eV": [-5.12, -3.66], "binding_within_the_cluster_lifted_off_and_frozen_eV": 3.92, "binding_of_that_frozen_cluster_to_the_slab_eV": 1.53, "distance_to_its_periodic_image_ang": 11.4, "atoms_from_its_middle_ang": ["Ir 0.78 0.83 0.18", "Ir -0.78 -0.83 -0.18"], "nearest_slab_atoms_ang": ["O -1.47 -2.26 -1.64", "Si -0.47 -1.00 -2.43", "Cl -0.90 2.41 -0.08", "Cl 2.51 -0.74 0.06", "Cl 2.51 2.90 0.48", "O -0.24 0.66 -2.75", "O 1.04 -1.70 -2.56", "Si -1.17 1.79 -2.13", "Si -2.89 -2.99 -1.50"]}, "heaped": {"shape": "a line", "raised_atoms": 1, "distances_between_neighbours_ang": [2.21], "each_atom's_nearest_in_the_slab_ang": ["O 2.37", "Cl 3.57"], "heights_over_the_clean_slab's_highest_atom_but_H_ang": [0.03, 1.7], "largest_move_of_a_slab_atom_but_H_ang": 0.23, "bader_charge_e": -0.01, "atoms'_Hirshfeld_moments_muB": [1.7, 2.1], "moment_of_the_cell_muB": 4.0, "highest_filled_and_lowest_empty_level_on_the_mesh_from_the_vacuum_eV": [-4.56, -3.64], "binding_within_the_cluster_lifted_off_and_frozen_eV": 4.11, "binding_of_that_frozen_cluster_to_the_slab_eV": 0.8, "distance_to_its_periodic_image_ang": 11.9, "atoms_from_its_middle_ang": ["Ir -0.57 0.45 -0.84", "Ir 0.57 -0.45 0.84"], "nearest_slab_atoms_ang": ["O -1.83 1.20 -2.70", "Cl -3.63 -0.28 -0.87", "Si -3.23 0.33 -2.75", "O 0.55 1.41 -3.83", "Cl 2.01 2.51 -1.42", "Si -0.93 2.03 -3.79"]}, "reacted": {"shape": "a line", "distances_between_neighbours_ang": [2.43], "each_atom's_nearest_in_the_slab_ang": ["Cl 2.20, Si 2.30", "Cl 2.22, Si 2.30, Cl 2.44"], "heights_over_the_clean_slab's_highest_atom_but_H_ang": [-0.12, -0.23], "slab_bonds_parted": {"Cl–Si": 2}, "largest_move_of_a_slab_atom_but_H_ang": 1.71, "bader_charge_e": -0.53, "atoms'_Hirshfeld_moments_muB": [1.1, 0.5], "moment_of_the_cell_muB": 2.0, "highest_filled_and_lowest_empty_level_on_the_mesh_from_the_vacuum_eV": [-6.0, -5.15], "distance_to_its_periodic_image_ang": 10.5, "atoms_from_its_middle_ang": ["Ir -0.42 1.14 0.05", "Ir 0.42 -1.14 -0.05"], "nearest_slab_atoms_ang": ["Cl -0.88 2.90 1.29", "Cl -1.60 -1.69 0.71", "Si -0.04 2.56 -1.71", "Si -0.04 -2.03 -2.13", "Cl 2.85 -1.01 0.00", "O 0.11 1.58 -3.02", "O 0.79 -3.43 -2.29", "O 0.52 -1.04 -3.30", "O -1.31 3.52 -2.09"]}}, "states_in_HSE06+D3(BJ)": {"flat": {"moment_of_the_cell_muB": 2.0, "highest_filled_and_lowest_empty_level_on_the_mesh_from_the_vacuum_eV": [-5.69, -3.15]}, "heaped": {"moment_of_the_cell_muB": 4.0, "highest_filled_and_lowest_empty_level_on_the_mesh_from_the_vacuum_eV": [-5.01, -3.01]}, "clean slab": {"band_edges_from_the_vacuum_on_a_2x2_mesh_through_Gamma_eV": [-9.26, -1.52]}, "D3's_part_of_heaped_less_flat_which_can_jump_with_coordination_eV": 0.22}, "lone_adatom": {"binding_against_the_free_atom_eV": {"r²SCAN+rVV10": 1.6, "PBEsol": 2.3, "rev-vdW-DF2": 1.76, "HSE06+D3(BJ)": 1.55}, "in_r²SCAN+rVV10": {"each_atom's_nearest_in_the_slab_ang": ["Cl 2.26, Cl 2.27"], "heights_over_the_clean_slab's_highest_atom_but_H_ang": [-0.14], "largest_move_of_a_slab_atom_but_H_ang": 0.53, "bader_charge_e": -0.03, "atoms'_Hirshfeld_moments_muB": [1.0], "moment_of_the_cell_muB": 1.0, "highest_filled_and_lowest_empty_level_on_the_mesh_from_the_vacuum_eV": [-4.81, -3.51]}}, "free_atom's_unpaired_electrons": {"r²SCAN+rVV10": 3.0, "PBEsol": 3.0, "rev-vdW-DF2": 3.0, "HSE06+D3(BJ)": 3.0}, "bulk_metal_cohesive_energy_eV": {"r²SCAN+rVV10": 7.58, "PBEsol": 8.38, "rev-vdW-DF2": 7.71}, "clean_slab_in_r²SCAN+rVV10": {"band_edges_from_the_vacuum_on_a_2x2_mesh_through_Gamma_eV": [-8.56, -1.8]}, "notes_on_the_results": {"doubts": ["An atom of the flat cluster lies 0.6 Å below the slab's highest atom but H, and so in the surface or a hollow of it.", "With 1 and 2 Ir a reacted structure lies lower in r²SCAN+rVV10, so the intact ones that the energies use are only metastable."]}, "run_times": ["relaxations with a learned potential, and not DFT, 6 runs (105 to 106 atoms): 1 to 8 s each on one shared H100.", "search for a cluster's structures on the learned potential PET-MAD-S v1.6.0, 2 runs (105 to 106 atoms): 327 to 601 s each on 8 vCPUs (AMD EPYC, Intel Xeon).", "search for a cluster's structures on the learned potential PET-OMat-S v1.0.0, 2 runs (105 to 106 atoms): 408 to 554 s each on 8 vCPUs (AMD EPYC, Intel Xeon).", "r²SCAN+rVV10 points of a first look at a cluster, in the DFT code, 17 runs (105 to 106 atoms): 267 to 1,109 s each on 8 vCPUs (AMD EPYC, AMD EPYC 9755, Intel Xeon).", "r²SCAN+rVV10 points of a first look at a cluster (first steps chosen on PET-MAD-S v1.6.0, corrected to them), in the DFT code, 7 runs (105 to 106 atoms): 199 to 633 s each on 8 vCPUs (AMD EPYC 9755, Intel Xeon).", "r²SCAN+rVV10 points of a first look at a cluster (first steps chosen on PET-OMat-S v1.0.0, corrected to them), in the DFT code, 7 runs (105 to 106 atoms): 201 to 561 s each on 8 vCPUs (AMD EPYC 9755, Intel Xeon).", "r²SCAN+rVV10 points that relax a cluster (first steps chosen on PET-MAD-S v1.6.0, corrected to them), in the DFT code, 4 runs (105 to 106 atoms): 385 to 707 s each on 8 vCPUs (AMD EPYC, AMD EPYC 9755).", "r²SCAN+rVV10 points that relax a cluster, in the DFT code, 8 runs (105 to 106 atoms): 306 to 1,497 s each on 8 vCPUs (AMD EPYC, AMD EPYC 9755, Intel Xeon).", "r²SCAN+rVV10 points that relax a cluster (first steps chosen on PET-OMat-S v1.0.0, corrected to them), in the DFT code, 5 runs (105 to 106 atoms): 289 to 1,178 s each on 8 vCPUs (AMD EPYC 9755, Intel Xeon).", "r²SCAN+rVV10 points that relax a cluster, with the search for lower states (first steps chosen on PET-MAD-S v1.6.0, corrected to them), in the DFT code, 2 runs (106 atoms): 489 to 953 s each on 16 vCPUs (AMD EPYC, Intel Xeon 6975P-C).", "r²SCAN+rVV10 points that relax a cluster, with the search for lower states, in the DFT code, 5 runs (105 to 106 atoms): 453 to 5,901 s each on 16 vCPUs (AMD EPYC, AMD EPYC 9755, Intel Xeon, Intel Xeon 6975P-C).", "r²SCAN+rVV10 points that relax a cluster, with the search for lower states (first steps chosen on PET-OMat-S v1.0.0, corrected to them), in the DFT code (106 atoms): 1,172 s on 16 vCPUs (AMD EPYC).", "PBEsol points that relax a cluster, with the search for lower states (first steps chosen on PET-MAD-S v1.6.0, corrected to them), in the DFT code (106 atoms): 1,295 s on 16 vCPUs (Intel Xeon Platinum 8488C).", "rev-vdW-DF2 points that relax a cluster, with the search for lower states (first steps chosen on PET-MAD-S v1.6.0, corrected to them), in the DFT code (106 atoms): 1,834 s on 16 vCPUs (Intel Xeon).", "rev-vdW-DF2 points that relax a cluster, with the search for lower states, in the DFT code, 4 runs (105 to 106 atoms): 200 to 1,109 s each on 16 vCPUs (AMD EPYC, Intel Xeon 6975P-C).", "HSE06+D3(BJ) single point of a cluster on its slab, with the search for lower states, in the DFT code, 3 runs (105 to 106 atoms): 2,770 to 8,289 s each on 32 vCPUs (AMD EPYC 9755, Intel Xeon).", "r²SCAN+rVV10 single points of a cluster lifted off its slab, with the search for lower states, in the DFT code, 2 runs (2 atoms): 115 to 179 s each on 8 vCPUs (AMD EPYC, AMD EPYC 9755).", "PBEsol points that relax a cluster, with the search for lower states, in the DFT code, 2 runs (105 to 106 atoms): 297 to 336 s each on 16 vCPUs (Intel Xeon).", "r²SCAN+rVV10 relaxation of a clean slab (104 atoms): 277 s on 16 vCPUs (AMD EPYC).", "test of whether clusters break a slab's bonds, on the learned potential PET-MAD-S v1.6.0 (108 atoms): 179 s on 4 vCPUs (Intel Xeon).", "test of whether clusters break a slab's bonds, on the learned potential PET-OMat-S v1.0.0 (108 atoms): 213 s on 4 vCPUs (Intel Xeon).", "drawing of a cluster's random starts, 14 runs (105 to 110 atoms): 2 to 4 s each on 4 vCPUs (AMD EPYC).", "PBEsol relaxation of a clean slab, 2 runs (104 atoms): 86 to 239 s each on 16 vCPUs (AMD EPYC 9755, Intel Xeon 6975P-C).", "rev-vdW-DF2 relaxation of a clean slab, 2 runs (104 atoms): 60 to 262 s each on 16 vCPUs (AMD EPYC, Intel Xeon 6975P-C).", "r²SCAN+rVV10 single point of a clean slab, with the search for lower states, in the DFT code (104 atoms): 263 s on 16 vCPUs (Intel Xeon 6975P-C).", "r²SCAN+rVV10 states of a free atom in the DFT code (1 atoms): 242 s on 8 vCPUs (AMD EPYC).", "r²SCAN+rVV10 relaxation of a bulk metal in the DFT code (1 atoms): 12 s on 8 vCPUs (AMD EPYC).", "r²SCAN+rVV10 single point of a clean slab, for its band edges, in the DFT code (104 atoms): 12 s on 32 vCPUs (AMD EPYC).", "PBEsol single point of a clean slab, with the search for lower states, in the DFT code (104 atoms): 112 s on 16 vCPUs (Intel Xeon).", "PBEsol states of a free atom in the DFT code (1 atoms): 33 s on 8 vCPUs (AMD EPYC).", "PBEsol relaxation of a bulk metal in the DFT code (1 atoms): 8 s on 8 vCPUs (AMD EPYC).", "rev-vdW-DF2 single point of a clean slab, with the search for lower states, in the DFT code (104 atoms): 157 s on 16 vCPUs (AMD EPYC 9755).", "rev-vdW-DF2 states of a free atom in the DFT code (1 atoms): 81 s on 8 vCPUs (AMD EPYC).", "rev-vdW-DF2 relaxation of a bulk metal in the DFT code (1 atoms): 10 s on 8 vCPUs (AMD EPYC).", "HSE06+D3(BJ) single point of a clean slab, with the search for lower states, in the DFT code (104 atoms): 1,177 s on 32 vCPUs (AMD EPYC 9755).", "HSE06+D3(BJ) states of a free atom in the DFT code (1 atoms): 86 s on 8 vCPUs (AMD EPYC).", "HSE06+D3(BJ) single point of a clean slab, for its band edges, in the DFT code (104 atoms): 167 s on 32 vCPUs (AMD EPYC 9755)."]}